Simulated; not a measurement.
{"series": "Ideal strengths of β-gallia-type Ga2O3", "what_changes": "the load", "about": "These values are gathered from the members' own records, and the series may have further members that aren't given here. A pair of members is compared in the methods that have both. The methods disagree on it if two put it in opposite orders, each by more than any stated margin, and it's otherwise too close to tell if one is within that margin. Signs are counted likewise. A percentage is null where the mean size is within the margin. Agreement between methods doesn't show that they're right.", "quantities": [{"quantity": "the peak stress, in GPa", "methods_and_checks": [{"for": ["tension along [0 0 1]", "tension along [0 1 0]", "tension along [1 0 -1]", "tension along [1 0 0]", "tension along [1 0 1]"], "about": "The ideal strength is the first peak of the true stress against the engineering strain, along a path that keeps the cell's periodicity and the symmetry that the load leaves. It is an upper bound for a crystal with no defects, and real ones usually fail far below it. Each functional followed its own path in VASP 6.6.1 (a patched build), but any value of HSE06's is an estimate from a single point. On the cases calculated so far, the main method missed its check against published measurements, most of them taken from abstracts or at second hand: the limit in tension should be at least the strength of the best whiskers, nanowires and sheets, and was 2.4 times that at the median of 31 axes. But it was over 10% below in 5, mostly fcc metals along [1 1 0], whose measurements are themselves doubtful. Over all, the order was right in 84% of the pairs whose measurements differ by over 30%."}, {"for": ["compression along [0 0 1]", "compression along [0 1 0]", "compression along [1 0 0]", "uniaxial strain normal to (0 0 1)", "uniaxial strain normal to (0 1 0)", "uniaxial strain normal to (1 0 0)", "biaxial tension in (0 0 1)", "biaxial tension in (0 1 0)", "biaxial tension in (1 0 0)", "hydrostatic tension"], "about": "The ideal strength is the first peak of the true stress against the engineering strain, along a path that keeps the cell's periodicity and the symmetry that the load leaves. It is an upper bound for a crystal with no defects, and real ones usually fail far below it. Each functional followed its own path in VASP 6.6.1 (a patched build), but any value of HSE06's is an estimate from a single point. Values of this sort haven't been checked against measurements."}, {"for": ["shear on (0 0 1) along [0 1 0]", "shear on (1 0 0) along [0 0 -1]", "shear on (1 0 0) along [0 0 1]", "shear on (1 0 0) along [0 1 0]", "shear on (1 0 0) along [0 1 1]"], "about": "The ideal strength is the first peak of the true stress against the engineering strain, along a path that keeps the cell's periodicity and the symmetry that the load leaves. It is an upper bound for a crystal with no defects, and real ones usually fail far below it. Each functional followed its own path in VASP 6.6.1 (a patched build), but any value of HSE06's is an estimate from a single point. On the cases calculated so far, the main method missed its check against published measurements, most of them taken from abstracts or at second hand: a crystal's lowest limit in shear differed from the stress at an indenter's first pop-in by 38% (1.9 GPa) at the median of 22 crystals, and was the higher in 12, and the order was right in 83% of the pairs whose measurements differ by over 30%."}], "members": [{"member": "tension along [0 0 1]", "note": "The functionals peak at very different strains, so they may not fail in the same way.", "r2SCAN": 15.0, "PBEsol": 12.2, "RPBE": 17.9, "HSE06": 17.4}, {"member": "tension along [0 1 0]", "note": "In r²SCAN the path becomes unstable at about 8.5% strain and 18.1 GPa, which is 73% of its highest stress, by a long elastic wave that runs along about (0, 1, 0) in x, y and z and moves the atoms along (0, 0, 1). Beyond that the crystal would leave this path. It may fail there, or turn into a less symmetric form that carries more, which wasn't followed.", "r2SCAN": 24.7, "PBEsol": 23.0, "RPBE": 18.3, "HSE06": 24.6}, {"member": "tension along [1 0 -1]", "note": "In r²SCAN the path becomes unstable at about 9.9% strain and 15.4 GPa, which is 100% of its highest stress, by a long elastic wave that runs along about (0.4, 0.7, 0.7) in x, y and z and moves the atoms along (-0.3, 0, 0.9). Beyond that the crystal would leave this path. It may fail there, or turn into a less symmetric form that carries more, which wasn't followed.", "r2SCAN": 15.5, "PBEsol": 14.3, "RPBE": 9.28, "HSE06": 14.2}, {"member": "tension along [1 0 0]", "r2SCAN": 12.1, "PBEsol": 11.4, "RPBE": 6.92, "HSE06": 10.9}, {"member": "tension along [1 0 1]", "r2SCAN": 12.6, "PBEsol": 11.8, "RPBE": 7.13, "HSE06": 11.4}, {"member": "compression along [0 0 1]", "note": "In r²SCAN the path becomes unstable at about 10.8% strain and 27.9 GPa, which is 30% of its highest stress, by a long elastic wave that runs along about (0, 0.1, 1) in x, y and z and moves the atoms along (1, 0, 0). Beyond that the crystal would leave this path. It may fail there, or turn into a less symmetric form that carries more, which wasn't followed.", "r2SCAN": 93.7, "PBEsol": 103.1, "RPBE": 74.2, "HSE06": 94.5}, {"member": "compression along [0 1 0]", "note": "In r²SCAN the path becomes unstable at about 11.0% strain and 42.0 GPa, which is 19% of its highest stress, by a long elastic wave that runs along about (0, 0, 1) in x, y and z and moves the atoms along (-0.4, -0.9, 0). Beyond that the crystal would leave this path. It may fail there, or turn into a less symmetric form that carries more, which wasn't followed. In r²SCAN there is no peak. The stress hadn't clearly fallen at a strain of 30.0%, where the path was ended. Its highest was 221.4 GPa. In PBEsol there is no peak. The stress hadn't clearly fallen at a strain of 30.0%, where the path was ended. Its highest was 198.5 GPa.", "RPBE": 49.0}, {"member": "compression along [1 0 0]", "r2SCAN": 9.44, "PBEsol": 7.72, "RPBE": 11.0, "HSE06": 10.7}, {"member": "shear on (0 0 1) along [0 1 0]", "r2SCAN": 3.84, "PBEsol": 3.79, "RPBE": 1.76, "HSE06": 3.16}, {"member": "shear on (1 0 0) along [0 0 -1]", "r2SCAN": 15.5, "PBEsol": 14.1, "RPBE": 11.2, "HSE06": 15.1}, {"member": "shear on (1 0 0) along [0 0 1]", "r2SCAN": 16.4, "PBEsol": 15.0, "RPBE": 12.3, "HSE06": 15.9}, {"member": "shear on (1 0 0) along [0 1 0]", "note": "In r²SCAN the path becomes unstable at about 14.9% strain and 14.1 GPa, which is 97% of its highest stress, by a long elastic wave that runs along about (0.3, 0.8, 0.5) in x, y and z and moves the atoms along (1, 0, 0.3). Beyond that the crystal would leave this path. It may fail there, or turn into a less symmetric form that carries more, which wasn't followed. The functionals peak at very different strains, so they may not fail in the same way.", "r2SCAN": 14.5, "PBEsol": 14.1, "RPBE": 7.69, "HSE06": 14.0}, {"member": "shear on (1 0 0) along [0 1 1]", "r2SCAN": 17.7, "PBEsol": 16.5, "RPBE": 13.1, "HSE06": 17.5}, {"member": "uniaxial strain normal to (0 0 1)", "note": "In r²SCAN the path becomes unstable at about 9.2% strain and 26.8 GPa, which is 90% of its highest stress, by a long elastic wave that runs along about (1, 0, 0) in x, y and z and moves the atoms along (0, 0.1, -1). Beyond that the crystal would leave this path. It may fail there, or turn into a less symmetric form that carries more, which wasn't followed.", "r2SCAN": 29.7, "PBEsol": 28.7, "RPBE": 21.1, "HSE06": 27.8}, {"member": "uniaxial strain normal to (0 1 0)", "note": "In r²SCAN the path becomes unstable at very roughly 6.1% strain and 17.9 GPa, which is 52% of its highest stress, by a long elastic wave that runs along about (-0.2, 1, 0) in x, y and z and moves the atoms along (0, 0, -1). The tests place it only between 17.8 and 24.1 GPa. Beyond that the crystal would leave this path. It may fail there, or turn into a less symmetric form that carries more, which wasn't followed.", "r2SCAN": 34.3, "PBEsol": 32.2, "RPBE": 26.6, "HSE06": 33.7}, {"member": "uniaxial strain normal to (1 0 0)", "note": "In r²SCAN the path becomes unstable at about 8.5% strain and 14.2 GPa, which is 98% of its highest stress, by a long elastic wave that runs along about (-0.4, -0.1, 0.9) in x, y and z and moves the atoms along (-0.4, 0, -0.9). Beyond that the crystal would leave this path. It may fail there, or turn into a less symmetric form that carries more, which wasn't followed.", "r2SCAN": 14.5, "PBEsol": 13.7, "RPBE": 8.99, "HSE06": 13.6}, {"member": "biaxial tension in (0 0 1)", "note": "In r²SCAN the path becomes unstable at about 4.8% strain and 15.8 GPa, which is 57% of its highest stress, by a long elastic wave that runs along about (0, 0, 1) in x, y and z and moves the atoms along (1, 0, 0). Beyond that the crystal would leave this path. It may fail there, or turn into a less symmetric form that carries more, which wasn't followed.", "r2SCAN": 27.7, "PBEsol": 26.0, "RPBE": 19.4, "HSE06": 27.5}, {"member": "biaxial tension in (0 1 0)", "note": "In r²SCAN the path becomes unstable at about 6.8% strain and 20.2 GPa, which is 88% of its highest stress, by a long elastic wave that runs along about (1, 0.1, 0.3) in x, y and z and moves the atoms along (0.8, -0.5, -0.3). Beyond that the crystal would leave this path. It may fail there, or turn into a less symmetric form that carries more, which wasn't followed. In RPBE the structure changes abruptly, or the stress dips, just past 9.5% strain and 15.8 GPa, so its highest stress may be another form's.", "r2SCAN": 23.0, "PBEsol": 22.0, "RPBE": 16.7, "HSE06": 21.9}, {"member": "biaxial tension in (1 0 0)", "note": "In r²SCAN the path becomes unstable at very roughly 6.7% strain and 13.9 GPa, which is 88% of its highest stress, by a long elastic wave that runs along about (0, 0.9, 0.3) in x, y and z and moves the atoms along (1, 0, 0). The tests place it only between 12.9 and 15.6 GPa. Beyond that the crystal would leave this path. It may fail there, or turn into a less symmetric form that carries more, which wasn't followed.", "r2SCAN": 15.7, "PBEsol": 15.5, "RPBE": 9.83, "HSE06": 14.2}, {"member": "hydrostatic tension", "note": "In r²SCAN the path becomes unstable at about 3.6% strain and 15.4 GPa, which is 83% of its highest stress, by a long elastic wave that runs along about (1, 0, 0) in x, y and z and moves the atoms along (0, 0.3, -1). Beyond that the crystal would leave this path. It may fail there, or turn into a less symmetric form that carries more, which wasn't followed.", "r2SCAN": 18.4, "PBEsol": 16.9, "RPBE": 11.5, "HSE06": 18.0}], "agreement": {"margin": 0.2, "all methods": {"on_each_member's_sign": {"agree": 19, "disagree": 0}, "on_each_pair's_order": {"agree": 145, "disagree": 20, "too_close_to_tell": 6}}, "r2SCAN against RPBE": {"on_each_member's_sign": {"agree": 19, "disagree": 0}, "on_each_pair's_order": {"agree": 151, "disagree": 15, "too_close_to_tell": 5}, "mean_difference": 5.76, "mean_absolute_difference_as_percent_of_the_mean_size": 38.8, "mean_absolute_difference_in_changes_between_members_as_percent_of_their_mean_size": 34.7}, "PBEsol against RPBE": {"on_each_member's_sign": {"agree": 19, "disagree": 0}, "on_each_pair's_order": {"agree": 147, "disagree": 20, "too_close_to_tell": 4}, "mean_difference": 5.11, "mean_absolute_difference_as_percent_of_the_mean_size": 37.7, "mean_absolute_difference_in_changes_between_members_as_percent_of_their_mean_size": 44.2}, "HSE06 against RPBE": {"on_each_member's_sign": {"agree": 19, "disagree": 0}, "on_each_pair's_order": {"agree": 155, "disagree": 10, "too_close_to_tell": 6}, "mean_difference": 5.32, "mean_absolute_difference_as_percent_of_the_mean_size": 33.7, "mean_absolute_difference_in_changes_between_members_as_percent_of_their_mean_size": 31.7}}}, {"quantity": "the strain at the peak, in per cent", "methods_and_checks": [{"for": ["tension along [0 0 1]", "tension along [0 1 0]", "tension along [1 0 -1]", "tension along [1 0 0]", "tension along [1 0 1]"], "about": "The ideal strength is the first peak of the true stress against the engineering strain, along a path that keeps the cell's periodicity and the symmetry that the load leaves. It is an upper bound for a crystal with no defects, and real ones usually fail far below it. Each functional followed its own path in VASP 6.6.1 (a patched build), but any value of HSE06's is an estimate from a single point. On the cases calculated so far, the main method missed its check against published measurements, most of them taken from abstracts or at second hand: the limit in tension should be at least the strength of the best whiskers, nanowires and sheets, and was 2.4 times that at the median of 31 axes. But it was over 10% below in 5, mostly fcc metals along [1 1 0], whose measurements are themselves doubtful. Over all, the order was right in 84% of the pairs whose measurements differ by over 30%."}, {"for": ["compression along [0 0 1]", "compression along [0 1 0]", "compression along [1 0 0]", "uniaxial strain normal to (0 0 1)", "uniaxial strain normal to (0 1 0)", "uniaxial strain normal to (1 0 0)", "biaxial tension in (0 0 1)", "biaxial tension in (0 1 0)", "biaxial tension in (1 0 0)", "hydrostatic tension"], "about": "The ideal strength is the first peak of the true stress against the engineering strain, along a path that keeps the cell's periodicity and the symmetry that the load leaves. It is an upper bound for a crystal with no defects, and real ones usually fail far below it. Each functional followed its own path in VASP 6.6.1 (a patched build), but any value of HSE06's is an estimate from a single point. Values of this sort haven't been checked against measurements."}, {"for": ["shear on (0 0 1) along [0 1 0]", "shear on (1 0 0) along [0 0 -1]", "shear on (1 0 0) along [0 0 1]", "shear on (1 0 0) along [0 1 0]", "shear on (1 0 0) along [0 1 1]"], "about": "The ideal strength is the first peak of the true stress against the engineering strain, along a path that keeps the cell's periodicity and the symmetry that the load leaves. It is an upper bound for a crystal with no defects, and real ones usually fail far below it. Each functional followed its own path in VASP 6.6.1 (a patched build), but any value of HSE06's is an estimate from a single point. On the cases calculated so far, the main method missed its check against published measurements, most of them taken from abstracts or at second hand: a crystal's lowest limit in shear differed from the stress at an indenter's first pop-in by 38% (1.9 GPa) at the median of 22 crystals, and was the higher in 12, and the order was right in 83% of the pairs whose measurements differ by over 30%."}], "members": [{"member": "tension along [0 0 1]", "note": "The functionals peak at very different strains, so they may not fail in the same way.", "r2SCAN": 7.8, "PBEsol": 7.1, "RPBE": 11.6}, {"member": "tension along [0 1 0]", "note": "In r²SCAN the path becomes unstable at about 8.5% strain and 18.1 GPa, which is 73% of its highest stress, by a long elastic wave that runs along about (0, 1, 0) in x, y and z and moves the atoms along (0, 0, 1). Beyond that the crystal would leave this path. It may fail there, or turn into a less symmetric form that carries more, which wasn't followed.", "r2SCAN": 17.5, "PBEsol": 16.1, "RPBE": 15.0}, {"member": "tension along [1 0 -1]", "note": "In r²SCAN the path becomes unstable at about 9.9% strain and 15.4 GPa, which is 100% of its highest stress, by a long elastic wave that runs along about (0.4, 0.7, 0.7) in x, y and z and moves the atoms along (-0.3, 0, 0.9). Beyond that the crystal would leave this path. It may fail there, or turn into a less symmetric form that carries more, which wasn't followed.", "r2SCAN": 10.0, "PBEsol": 10.6, "RPBE": 7.5}, {"member": "tension along [1 0 0]", "r2SCAN": 10.0, "PBEsol": 10.4, "RPBE": 7.5}, {"member": "tension along [1 0 1]", "r2SCAN": 10.9, "PBEsol": 11.3, "RPBE": 8.3}, {"member": "compression along [0 0 1]", "note": "In r²SCAN the path becomes unstable at about 10.8% strain and 27.9 GPa, which is 30% of its highest stress, by a long elastic wave that runs along about (0, 0.1, 1) in x, y and z and moves the atoms along (1, 0, 0). Beyond that the crystal would leave this path. It may fail there, or turn into a less symmetric form that carries more, which wasn't followed.", "r2SCAN": 24.5, "PBEsol": 29.0, "RPBE": 24.0}, {"member": "compression along [0 1 0]", "note": "In r²SCAN the path becomes unstable at about 11.0% strain and 42.0 GPa, which is 19% of its highest stress, by a long elastic wave that runs along about (0, 0, 1) in x, y and z and moves the atoms along (-0.4, -0.9, 0). Beyond that the crystal would leave this path. It may fail there, or turn into a less symmetric form that carries more, which wasn't followed. In r²SCAN there is no peak. The stress hadn't clearly fallen at a strain of 30.0%, where the path was ended. Its highest was 221.4 GPa. In PBEsol there is no peak. The stress hadn't clearly fallen at a strain of 30.0%, where the path was ended. Its highest was 198.5 GPa.", "RPBE": 14.4}, {"member": "compression along [1 0 0]", "r2SCAN": 8.8, "PBEsol": 8.5, "RPBE": 10.8}, {"member": "shear on (0 0 1) along [0 1 0]", "r2SCAN": 9.4, "PBEsol": 10.5, "RPBE": 7.0}, {"member": "shear on (1 0 0) along [0 0 -1]", "r2SCAN": 21.0, "PBEsol": 21.9, "RPBE": 17.5}, {"member": "shear on (1 0 0) along [0 0 1]", "r2SCAN": 21.9, "PBEsol": 22.8, "RPBE": 18.8}, {"member": "shear on (1 0 0) along [0 1 0]", "note": "In r²SCAN the path becomes unstable at about 14.9% strain and 14.1 GPa, which is 97% of its highest stress, by a long elastic wave that runs along about (0.3, 0.8, 0.5) in x, y and z and moves the atoms along (1, 0, 0.3). Beyond that the crystal would leave this path. It may fail there, or turn into a less symmetric form that carries more, which wasn't followed. The functionals peak at very different strains, so they may not fail in the same way.", "r2SCAN": 15.8, "PBEsol": 16.6, "RPBE": 9.2}, {"member": "shear on (1 0 0) along [0 1 1]", "r2SCAN": 21.9, "PBEsol": 22.8, "RPBE": 19.2}, {"member": "uniaxial strain normal to (0 0 1)", "note": "In r²SCAN the path becomes unstable at about 9.2% strain and 26.8 GPa, which is 90% of its highest stress, by a long elastic wave that runs along about (1, 0, 0) in x, y and z and moves the atoms along (0, 0.1, -1). Beyond that the crystal would leave this path. It may fail there, or turn into a less symmetric form that carries more, which wasn't followed.", "r2SCAN": 11.2, "PBEsol": 12.0, "RPBE": 9.8}, {"member": "uniaxial strain normal to (0 1 0)", "note": "In r²SCAN the path becomes unstable at very roughly 6.1% strain and 17.9 GPa, which is 52% of its highest stress, by a long elastic wave that runs along about (-0.2, 1, 0) in x, y and z and moves the atoms along (0, 0, -1). The tests place it only between 17.8 and 24.1 GPa. Beyond that the crystal would leave this path. It may fail there, or turn into a less symmetric form that carries more, which wasn't followed.", "r2SCAN": 21.0, "PBEsol": 21.0, "RPBE": 19.6}, {"member": "uniaxial strain normal to (1 0 0)", "note": "In r²SCAN the path becomes unstable at about 8.5% strain and 14.2 GPa, which is 98% of its highest stress, by a long elastic wave that runs along about (-0.4, -0.1, 0.9) in x, y and z and moves the atoms along (-0.4, 0, -0.9). Beyond that the crystal would leave this path. It may fail there, or turn into a less symmetric form that carries more, which wasn't followed.", "r2SCAN": 9.0, "PBEsol": 9.0, "RPBE": 7.5}, {"member": "biaxial tension in (0 0 1)", "note": "In r²SCAN the path becomes unstable at about 4.8% strain and 15.8 GPa, which is 57% of its highest stress, by a long elastic wave that runs along about (0, 0, 1) in x, y and z and moves the atoms along (1, 0, 0). Beyond that the crystal would leave this path. It may fail there, or turn into a less symmetric form that carries more, which wasn't followed.", "r2SCAN": 10.0, "PBEsol": 10.5, "RPBE": 8.4}, {"member": "biaxial tension in (0 1 0)", "note": "In r²SCAN the path becomes unstable at about 6.8% strain and 20.2 GPa, which is 88% of its highest stress, by a long elastic wave that runs along about (1, 0.1, 0.3) in x, y and z and moves the atoms along (0.8, -0.5, -0.3). Beyond that the crystal would leave this path. It may fail there, or turn into a less symmetric form that carries more, which wasn't followed. In RPBE the structure changes abruptly, or the stress dips, just past 9.5% strain and 15.8 GPa, so its highest stress may be another form's.", "r2SCAN": 9.0, "PBEsol": 9.5, "RPBE": 14.0}, {"member": "biaxial tension in (1 0 0)", "note": "In r²SCAN the path becomes unstable at very roughly 6.7% strain and 13.9 GPa, which is 88% of its highest stress, by a long elastic wave that runs along about (0, 0.9, 0.3) in x, y and z and moves the atoms along (1, 0, 0). The tests place it only between 12.9 and 15.6 GPa. Beyond that the crystal would leave this path. It may fail there, or turn into a less symmetric form that carries more, which wasn't followed.", "r2SCAN": 8.6, "PBEsol": 8.8, "RPBE": 6.8}, {"member": "hydrostatic tension", "note": "In r²SCAN the path becomes unstable at about 3.6% strain and 15.4 GPa, which is 83% of its highest stress, by a long elastic wave that runs along about (1, 0, 0) in x, y and z and moves the atoms along (0, 0.3, -1). Beyond that the crystal would leave this path. It may fail there, or turn into a less symmetric form that carries more, which wasn't followed.", "r2SCAN": 4.8, "PBEsol": 4.8, "RPBE": 3.5}], "agreement": {"margin": 2.0, "all methods": {"on_each_member's_sign": {"agree": 19, "disagree": 0}, "on_each_pair's_order": {"agree": 101, "disagree": 10, "too_close_to_tell": 60}}, "r2SCAN against RPBE": {"on_each_member's_sign": {"agree": 19, "disagree": 0}, "on_each_pair's_order": {"agree": 101, "disagree": 8, "too_close_to_tell": 62}, "mean_difference": 1.43, "mean_absolute_difference_as_percent_of_the_mean_size": 21.5, "mean_absolute_difference_in_changes_between_members_as_percent_of_their_mean_size": 41.9}, "PBEsol against RPBE": {"on_each_member's_sign": {"agree": 19, "disagree": 0}, "on_each_pair's_order": {"agree": 102, "disagree": 10, "too_close_to_tell": 59}, "mean_difference": 1.96, "mean_absolute_difference_as_percent_of_the_mean_size": 26.5, "mean_absolute_difference_in_changes_between_members_as_percent_of_their_mean_size": 50.4}}}]}